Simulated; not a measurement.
{"material": "R3m GeTe(11-20) on Pnma SrHfO₃(010)", "family": "junctions of semiconductors and insulators", "design": {"substrate": "SrHfO3", "film": "GeTe", "fit": 1}, "method": "One abrupt interface between two stoichiometric slabs in vacuum, at 0 K, with the film strained to the substrate. Indices are on the axes of each space group's standard setting. Each crystal was relaxed beforehand in r²SCAN+rVV10 in VASP. The learned potential PET-MAD ranked its faces and endings, and with D3 chose the arrangement, and but for magnetic metals and some other magnets set the film's thinning and inner displacements and each slab's far face, which DFT holds as they are. r²SCAN+rVV10 in our DFT code (PAW, 480 eV, dipole correction) relaxed up to 6 Å on each side of the interface, and the same atoms of each slab alone, for up to three pairs of endings. The values are those of the pair with the highest work of separation less the cost of its two cuts, which is the potential's less what the bare slabs gain in DFT. Band edges are those of the unstrained bulk crystals in HSE06, plus any spin–orbit shift, lined up by the atoms' potentials in each slab's middle, and followed to the interface along any field there. The spin–orbit shifts of GeTe are HSE06's own, on that build. They're how far the whole zone's edges move, against the mean potential, when the coupling is turned on. The spin–orbit shifts of SrHfO₃ are from r²SCAN in VASP.", "check_against_measurements": {"summary": "The valence offsets were compared with published measurements on 103 pairs, whatever face was measured, and the conduction offsets on 40, many of them derived from measured gaps. They were 0.91 and 0.93 eV off (root mean square). Half of the valence offsets were within 0.38 eV, but 19 missed by over 1 eV, and the worst by 3.9 eV. Sorted afterwards, those with a face that is said to be made neutral by a partly filled plane, or with a warning of a field, did no better than predicting no change, and those with a gap of over 6 eV were about 1.2 eV off. The work and the dipole are unchecked. About a fifth of the library was added after this comparison: most of its magnets, ordered alloys and semimetals, every crystal of over 24 atoms, and those with Pr, Nd or a noble gas.", "properties": {"valence offset": {"bar": "missed, with a mean error in a change of 0.92 eV, against a bar of 0.35 and 1.76 for predicting no change", "least_change_taken_as_resolved": "0.95 eV"}, "conduction offset": {"bar": "missed, with a mean error in a change of 0.70 eV, against a bar of 0.35 and 1.42 for predicting no change", "least_change_taken_as_resolved": "0.95 eV"}}}, "known_limit": "Our DFT code often warns that a k-mesh, which is shifted off Γ, lacks the crystal's symmetry. For 107 bulk crystals with that warning, the HSE06 gaps were within 0.1 eV of VASP's. Its effect on the slabs is untested.", "warnings": ["Nothing tests how far the two crystals would react in time, or whether this interface could be grown. Other faces, endings or oxygen contents can give very different values."], "caution": "Some of these results are doubtful; see the notes after them.", "substrate": {"formula": "SrHfO3", "space_group": "Pnma", "lattice_lengths_A": [5.779, 8.146, 5.761], "face": "(010)", "cells_in_the_ending": 1, "outer_planes_before_relaxing": "Hf₂O₂, O₂ at 0.6 Å, Sr₂O₂ at 2.3 Å", "on_the_relaxed_bare_face": "each element's outermost atom lies at a depth of 0.0 Å for O, 0.3 Å for Hf and 2.1 Å for Sr", "hse06_gap_eV": 5.74, "r2scan_rvv10_gap_without_spin_orbit_coupling_eV": 4.77, "spin_orbit_coupling_included": true, "bare_ionisation_energy_eV": 6.8, "bare_electron_affinity_eV": 1.06}, "film": {"formula": "GeTe", "space_group": "R3m", "lattice_lengths_A": [4.177, 4.177, 10.751], "face": "(11-20)", "cells_in_the_ending": 1, "outer_planes_before_relaxing": "GeTe, GeTe at 2.1 Å", "on_the_relaxed_bare_face": "each element's outermost atom lies at a depth of 0.0 Å for Te and 0.3 Å for Ge", "note": "The lattice lengths are the unstrained crystal's, and the bare levels the strained film's.", "hse06_gap_eV": 0.6, "r2scan_rvv10_gap_without_spin_orbit_coupling_eV": 0.55, "spin_orbit_coupling_included": true, "bare_ionisation_energy_eV": 4.6, "bare_electron_affinity_eV": 4.0}, "fit": "4 cells of GeTe(11-20) on 3 of SrHfO₃(010), with [2-201] along [100], in 99.9 Å² and 238 atoms; the film is strained by +1.2% and −4.8% in the plane and −0.4% along its normal", "values": {"valence_offset_eV": 3.37, "conduction_offset_eV": -1.77, "work_of_separation_J_per_m2": 0.7, "shortest_distance_across_A": 1.9, "interface_dipole_eV": 1.17, "alignment": "straddling (type I), with the lower conduction edge in GeTe and the higher valence edge in GeTe"}, "standard_errors": {}, "definitions": {"valence_offset_eV": "The film's valence edge less the substrate's.", "conduction_offset_eV": "The film's conduction edge less the substrate's.", "work_of_separation_J_per_m2": "The energy to part the interface into two relaxed slabs, with the film still strained.", "shortest_distance_across_A": "The shortest distance between an atom of the substrate and one of the film.", "interface_dipole_eV": "How far joining raises the film's levels against the substrate's, from where a common vacuum level puts them."}, "search": ["the learned potential PET-MAD, with D3's dispersion, relaxed 32 placings of 2 pairs of endings, and has a work of separation of 0.68 J/m² for this one", "SrHfO₃ ends, before relaxing and in one cell of its face, in Hf₂O₂, O₂ at 0.6 Å, Sr₂O₂ at 2.3 Å", "GeTe ends, before relaxing and in one cell of its face, in GeTe, GeTe at 2.1 Å"], "other_endings": ["in the same DFT with SrHfO₃ ending in Sr₂O₂, Hf₂O₂ at 1.9 Å, O₂ at 2.3 Å, which ranks 0.04 J/m² behind: valence offset +2.39 eV, conduction offset −2.75 eV, dipole +1.73 eV and work of separation 0.66 J/m², with a bare ionisation energy of 5.26 eV for SrHfO₃ and Ge–O nearest across (its joined cell's furthest atom, of Ge, moved 2.70 Å; less sure, for a rearranged joined cell)"], "bonding": "shortest distance across 1.90 Å (Ge–O, the film's atom first); contacts within 1.17 times their covalent radii and 0.7 Å of both atoms' shortest: Ge–O 2.0 per nm² at 1.90–1.92 Å, Te–Hf 4.0 per nm² at 3.00–3.61 Å, Ge–Hf 2.0 per nm² at 3.08–3.15 Å", "structure": {"cell_A": [[0.0, 5.779, 0.0], [-17.284, 0.0, 0.0], [0.0, 0.0, 56.0]], "symbols": "Sr Sr O O O O Hf Hf O O Sr Sr O O O O Hf Hf O O Sr Sr O O O O Hf Hf O O Sr Sr O O O O Hf Hf O O Sr Sr O O O O Hf Hf O O Sr Sr O O O O Hf Hf O O Sr Sr O O O O Hf Hf O O Sr Sr O O O O Hf Hf O O Sr Sr O O O O Hf Hf O O Sr Sr O O O O Hf Hf O O Sr Sr O O O O Hf Hf O O Sr Sr O O O O Hf Hf O O Sr Sr O O O O Hf Hf O O Sr Sr O O O O Hf Hf O O Sr Sr O O O O Hf Hf O O Ge Te Ge Te Ge Te Ge Te Ge Te Ge Te Ge Te Ge Te Ge Te Ge Te Ge Te Ge Te Ge Te Ge Te Ge Te Ge Te Ge Te Ge Te Ge Te Ge Te Ge Te Ge Te Ge Te Ge Te Ge Te Ge Te Ge Te Ge Te Ge Te Ge Te Ge Te Ge Te Ge Te Ge Te Ge Te Ge Te Ge Te Ge Te Ge Te Ge Te Ge Te Ge Te Ge Te Ge Te", "substrate_atoms": 150, "positions_from_the_learned_potential_A": [[-8.52, 0.22, 7.21], [-11.64, 3.11, 7.22], [-8.28, 2.73, 7.07], [-6.12, 5.62, 7.07], [-10.35, 1.71, 8.84], [-9.82, 4.6, 8.84], [-11.51, 0.02, 9.07], [-8.66, 2.91, 9.07], [-6.95, 4.08, 9.36], [-7.45, 1.19, 9.36], [-8.62, 5.63, 11.17], [-5.78, 2.74, 11.17], [-9.03, 2.99, 11.15], [-11.14, 0.1, 11.15], [-7.38, 1.26, 12.89], [-7.02, 4.15, 12.89], [-8.64, 2.89, 13.18], [-11.52, 0.0, 13.18], [-9.9, 4.52, 13.48], [-10.26, 1.63, 13.48], [-8.67, 0.14, 15.22], [-11.49, 3.03, 15.22], [-8.25, 2.81, 15.22], [-6.15, 5.7, 15.22], [-10.26, 1.63, 16.97], [-9.9, 4.52, 16.97], [-11.52, 0.0, 17.26], [-8.64, 2.89, 17.26], [-7.02, 4.15, 17.55], [-7.38, 1.26, 17.55], [-8.61, 5.64, 19.29], [-5.79, 2.75, 19.29], [-9.03, 2.97, 19.29], [-11.13, 0.08, 19.29], [-7.37, 1.28, 21.12], [-7.01, 4.15, 20.97], [-8.67, 2.91, 21.32], [-11.51, 5.76, 21.32], [-9.84, 4.58, 21.51], [-10.27, 1.66, 21.63], [-8.71, 0.08, 23.37], [-11.58, 2.97, 23.47], [-8.24, 3.09, 23.38], [-6.18, 5.52, 23.36], [-10.1, 1.53, 24.94], [-9.97, 4.42, 25.07], [-11.51, 0.02, 25.34], [-8.67, 2.87, 25.32], [-6.98, 4.14, 26.03], [-7.26, 1.37, 25.32], [-2.76, 0.22, 7.21], [-5.87, 3.11, 7.22], [-2.52, 2.73, 7.07], [-0.36, 5.62, 7.07], [-4.58, 1.71, 8.84], [-4.06, 4.6, 8.84], [-5.75, 0.02, 9.07], [-2.9, 2.91, 9.07], [-1.18, 4.08, 9.36], [-1.69, 1.19, 9.36], [-2.86, 5.63, 11.17], [-0.02, 2.74, 11.17], [-3.26, 2.99, 11.15], [-5.38, 0.1, 11.15], [-1.62, 1.26, 12.89], [-1.26, 4.15, 12.89], [-2.88, 2.89, 13.18], [-5.76, 0.0, 13.18], [-4.14, 4.52, 13.48], [-4.5, 1.63, 13.48], [-2.91, 0.14, 15.22], [-5.73, 3.03, 15.22], [-2.49, 2.81, 15.22], [-0.39, 5.7, 15.22], [-4.5, 1.63, 16.97], [-4.14, 4.52, 16.97], [-5.76, 0.0, 17.26], [-2.88, 2.89, 17.26], [-1.26, 4.15, 17.55], [-1.62, 1.26, 17.55], [-2.85, 5.64, 19.29], [-0.03, 2.75, 19.29], [-3.27, 2.97, 19.29], [-5.37, 0.08, 19.29], [-1.64, 1.24, 21.15], [-1.27, 4.16, 20.96], [-2.88, 2.88, 21.3], [-5.77, 5.75, 21.31], [-4.16, 4.49, 21.56], [-4.47, 1.59, 21.68], [-2.87, 0.02, 23.33], [-5.76, 2.98, 23.36], [-2.44, 3.15, 23.35], [-0.32, 5.48, 23.39], [-4.37, 1.48, 24.89], [-4.28, 4.35, 25.06], [-5.76, 0.06, 25.29], [-2.89, 2.85, 25.22], [-1.41, 4.08, 26.06], [-1.55, 1.31, 25.17], [-14.29, 0.22, 7.21], [-0.11, 3.11, 7.22], [-14.04, 2.73, 7.07], [-11.88, 5.62, 7.07], [-16.11, 1.71, 8.84], [-15.58, 4.6, 8.84], [-17.27, 0.02, 9.07], [-14.42, 2.91, 9.07], [-12.71, 4.08, 9.36], [-13.22, 1.19, 9.36], [-14.38, 5.63, 11.17], [-11.54, 2.74, 11.17], [-14.79, 2.99, 11.15], [-16.9, 0.1, 11.15], [-13.14, 1.26, 12.89], [-12.78, 4.15, 12.89], [-14.4, 2.89, 13.18], [0.0, 0.0, 13.18], [-15.66, 4.52, 13.48], [-16.03, 1.63, 13.48], [-14.43, 0.14, 15.22], [-17.25, 3.03, 15.22], [-14.01, 2.81, 15.22], [-11.92, 5.7, 15.22], [-16.03, 1.63, 16.97], [-15.66, 4.52, 16.97], [0.0, 0.0, 17.26], [-14.4, 2.89, 17.26], [-12.78, 4.15, 17.55], [-13.14, 1.26, 17.55], [-14.37, 5.64, 19.29], [-11.55, 2.75, 19.29], [-14.8, 2.97, 19.29], [-16.89, 0.08, 19.29], [-13.16, 1.25, 21.11], [-12.76, 4.13, 21.06], [-14.42, 2.88, 21.32], [-17.25, 5.74, 21.33], [-15.6, 4.58, 21.53], [-16.09, 1.66, 21.61], [-14.35, 5.76, 23.5], [-17.18, 2.93, 23.46], [-14.2, 2.99, 23.37], [-11.77, 5.64, 23.35], [-15.87, 1.41, 25.08], [-15.87, 4.3, 25.25], [-17.26, 0.03, 25.36], [-14.34, 2.89, 25.38], [-12.9, 4.31, 25.42], [-12.94, 1.45, 25.22], [-9.43, 3.42, 48.53], [-9.4, 0.32, 48.93], [-7.34, 0.42, 47.04], [-7.22, 3.24, 46.73], [-9.59, 3.42, 44.55], [-9.41, 0.36, 44.68], [-7.51, 0.46, 42.62], [-7.28, 3.25, 42.61], [-9.67, 3.35, 40.54], [-9.44, 0.36, 40.53], [-7.51, 0.46, 38.46], [-7.28, 3.25, 38.46], [-9.67, 3.35, 36.38], [-9.44, 0.36, 36.38], [-7.51, 0.46, 34.3], [-7.28, 3.25, 34.3], [-9.6, 3.39, 32.32], [-9.45, 0.35, 32.27], [-7.5, 0.44, 30.0], [-7.43, 3.22, 29.9], [-9.56, 3.43, 28.25], [-9.64, 0.3, 28.12], [-13.75, 3.42, 48.53], [-13.72, 0.32, 48.93], [-11.66, 0.42, 47.04], [-11.55, 3.24, 46.73], [-13.92, 3.42, 44.55], [-13.73, 0.36, 44.68], [-11.84, 0.46, 42.62], [-11.6, 3.25, 42.61], [-14.0, 3.35, 40.54], [-13.76, 0.36, 40.53], [-11.84, 0.46, 38.46], [-11.6, 3.25, 38.46], [-14.0, 3.35, 36.38], [-13.76, 0.36, 36.38], [-11.84, 0.46, 34.3], [-11.6, 3.25, 34.3], [-13.96, 3.36, 32.34], [-13.74, 0.36, 32.33], [-11.73, 0.4, 30.12], [-11.62, 3.19, 30.04], [-13.93, 3.51, 28.35], [-13.75, 0.35, 28.24], [-0.79, 3.42, 48.53], [-0.76, 0.32, 48.93], [-15.98, 0.42, 47.04], [-15.87, 3.24, 46.73], [-0.95, 3.42, 44.55], [-0.77, 0.36, 44.68], [-16.16, 0.46, 42.62], [-15.92, 3.25, 42.61], [-1.03, 3.35, 40.54], [-0.79, 0.36, 40.53], [-16.16, 0.46, 38.46], [-15.92, 3.25, 38.46], [-1.03, 3.35, 36.38], [-0.79, 0.36, 36.38], [-16.16, 0.46, 34.3], [-15.92, 3.25, 34.3], [-1.1, 3.32, 32.08], [-0.79, 0.41, 32.24], [-15.93, 0.49, 30.15], [-15.8, 3.29, 30.26], [-0.78, 3.69, 27.83], [-0.59, 0.6, 28.25], [-5.11, 3.42, 48.53], [-5.08, 0.32, 48.93], [-3.02, 0.42, 47.04], [-2.9, 3.24, 46.73], [-5.27, 3.42, 44.55], [-5.09, 0.36, 44.68], [-3.19, 0.46, 42.62], [-2.95, 3.25, 42.61], [-5.35, 3.35, 40.54], [-5.11, 0.36, 40.53], [-3.19, 0.46, 38.46], [-2.95, 3.25, 38.46], [-5.35, 3.35, 36.38], [-5.11, 0.36, 36.38], [-3.19, 0.46, 34.3], [-2.95, 3.25, 34.3], [-5.22, 3.4, 32.3], [-5.14, 0.34, 32.17], [-3.11, 0.31, 30.1], [-2.85, 3.35, 29.91], [-5.85, 3.48, 27.43], [-5.19, 0.29, 28.22]], "relaxed_positions_A": [[-8.52, 0.22, 7.21], [-11.64, 3.11, 7.22], [-8.28, 2.73, 7.07], [-6.12, 5.62, 7.07], [-10.35, 1.71, 8.84], [-9.82, 4.6, 8.84], [-11.51, 0.02, 9.07], [-8.66, 2.91, 9.07], [-6.95, 4.08, 9.36], [-7.45, 1.19, 9.36], [-8.62, 5.63, 11.17], [-5.78, 2.74, 11.17], [-9.03, 2.99, 11.15], [-11.14, 0.1, 11.15], [-7.38, 1.26, 12.89], [-7.02, 4.15, 12.89], [-8.64, 2.89, 13.18], [-11.52, 0.0, 13.18], [-9.9, 4.52, 13.48], [-10.26, 1.63, 13.48], [-8.67, 0.14, 15.22], [-11.49, 3.03, 15.22], [-8.25, 2.81, 15.22], [-6.15, 5.7, 15.22], [-10.26, 1.63, 16.97], [-9.9, 4.52, 16.97], [-11.52, 0.0, 17.26], [-8.64, 2.89, 17.26], [-7.02, 4.15, 17.55], [-7.38, 1.26, 17.55], [-8.61, 5.64, 19.29], [-5.79, 2.75, 19.29], [-9.03, 2.97, 19.29], [-11.13, 0.08, 19.29], [-7.37, 1.29, 21.11], [-7.02, 4.16, 20.97], [-8.67, 2.91, 21.32], [-11.51, 5.77, 21.32], [-9.85, 4.58, 21.51], [-10.27, 1.66, 21.64], [-8.73, 0.09, 23.37], [-11.57, 2.97, 23.48], [-8.25, 3.09, 23.38], [-6.2, 5.54, 23.36], [-10.1, 1.55, 24.97], [-9.97, 4.43, 25.08], [-11.52, 0.03, 25.36], [-8.67, 2.89, 25.32], [-6.98, 4.15, 26.03], [-7.26, 1.39, 25.33], [-2.76, 0.22, 7.21], [-5.87, 3.11, 7.22], [-2.52, 2.73, 7.07], [-0.36, 5.62, 7.07], [-4.58, 1.71, 8.84], [-4.06, 4.6, 8.84], [-5.75, 0.02, 9.07], [-2.9, 2.91, 9.07], [-1.18, 4.08, 9.36], [-1.69, 1.19, 9.36], [-2.86, 5.63, 11.17], [-0.02, 2.74, 11.17], [-3.26, 2.99, 11.15], [-5.38, 0.1, 11.15], [-1.62, 1.26, 12.89], [-1.26, 4.15, 12.89], [-2.88, 2.89, 13.18], [-5.76, 0.0, 13.18], [-4.14, 4.52, 13.48], [-4.5, 1.63, 13.48], [-2.91, 0.14, 15.22], [-5.73, 3.03, 15.22], [-2.49, 2.81, 15.22], [-0.39, 5.7, 15.22], [-4.5, 1.63, 16.97], [-4.14, 4.52, 16.97], [-5.76, 0.0, 17.26], [-2.88, 2.89, 17.26], [-1.26, 4.15, 17.55], [-1.62, 1.26, 17.55], [-2.85, 5.64, 19.29], [-0.03, 2.75, 19.29], [-3.27, 2.97, 19.29], [-5.37, 0.08, 19.29], [-1.63, 1.25, 21.13], [-1.27, 4.17, 20.96], [-2.88, 2.89, 21.3], [-5.77, 5.75, 21.32], [-4.16, 4.49, 21.56], [-4.47, 1.59, 21.67], [-2.88, 0.02, 23.33], [-5.76, 2.98, 23.35], [-2.45, 3.14, 23.35], [-0.33, 5.5, 23.39], [-4.37, 1.48, 24.88], [-4.29, 4.36, 25.05], [-5.76, 0.08, 25.29], [-2.9, 2.86, 25.22], [-1.4, 4.11, 26.01], [-1.55, 1.34, 25.18], [-14.29, 0.22, 7.21], [-0.11, 3.11, 7.22], [-14.04, 2.73, 7.07], [-11.88, 5.62, 7.07], [-16.11, 1.71, 8.84], [-15.58, 4.6, 8.84], [-17.27, 0.02, 9.07], [-14.42, 2.91, 9.07], [-12.71, 4.08, 9.36], [-13.22, 1.19, 9.36], [-14.38, 5.63, 11.17], [-11.54, 2.74, 11.17], [-14.79, 2.99, 11.15], [-16.9, 0.1, 11.15], [-13.14, 1.26, 12.89], [-12.78, 4.15, 12.89], [-14.4, 2.89, 13.18], [0.0, 0.0, 13.18], [-15.66, 4.52, 13.48], [-16.03, 1.63, 13.48], [-14.43, 0.14, 15.22], [-17.25, 3.03, 15.22], [-14.01, 2.81, 15.22], [-11.92, 5.7, 15.22], [-16.03, 1.63, 16.97], [-15.66, 4.52, 16.97], [0.0, 0.0, 17.26], [-14.4, 2.89, 17.26], [-12.78, 4.15, 17.55], [-13.14, 1.26, 17.55], [-14.37, 5.64, 19.29], [-11.55, 2.75, 19.29], [-14.8, 2.97, 19.29], [-16.89, 0.08, 19.29], [-13.15, 1.26, 21.1], [-12.77, 4.14, 21.05], [-14.42, 2.88, 21.32], [-17.25, 5.75, 21.33], [-15.61, 4.57, 21.53], [-16.07, 1.65, 21.62], [-14.36, 5.77, 23.5], [-17.19, 2.94, 23.46], [-14.18, 3.0, 23.37], [-11.77, 5.66, 23.36], [-15.87, 1.43, 25.08], [-15.86, 4.32, 25.22], [-17.26, 0.05, 25.36], [-14.35, 2.91, 25.38], [-12.9, 4.32, 25.44], [-12.94, 1.46, 25.23], [-9.43, 3.39, 48.55], [-9.4, 0.29, 48.95], [-7.34, 0.39, 47.06], [-7.22, 3.21, 46.75], [-9.59, 3.39, 44.57], [-9.4, 0.33, 44.7], [-7.51, 0.44, 42.64], [-7.27, 3.22, 42.63], [-9.67, 3.32, 40.56], [-9.43, 0.33, 40.55], [-7.51, 0.44, 38.48], [-7.27, 3.22, 38.48], [-9.67, 3.32, 36.4], [-9.43, 0.33, 36.4], [-7.51, 0.44, 34.32], [-7.27, 3.22, 34.32], [-9.61, 3.36, 32.35], [-9.45, 0.31, 32.26], [-7.46, 0.41, 30.0], [-7.37, 3.19, 29.93], [-9.55, 3.42, 28.3], [-9.59, 0.28, 28.12], [-13.75, 3.39, 48.55], [-13.72, 0.29, 48.95], [-11.66, 0.39, 47.06], [-11.54, 3.21, 46.75], [-13.91, 3.39, 44.57], [-13.73, 0.33, 44.7], [-11.83, 0.44, 42.64], [-11.59, 3.22, 42.63], [-13.99, 3.32, 40.56], [-13.75, 0.33, 40.55], [-11.83, 0.44, 38.48], [-11.59, 3.22, 38.48], [-13.99, 3.32, 36.4], [-13.75, 0.33, 36.4], [-11.83, 0.44, 34.32], [-11.59, 3.22, 34.32], [-13.97, 3.35, 32.36], [-13.7, 0.34, 32.31], [-11.71, 0.4, 30.11], [-11.6, 3.18, 30.12], [-13.9, 3.48, 28.37], [-13.69, 0.32, 28.23], [-0.78, 3.39, 48.55], [-0.76, 0.29, 48.95], [-15.98, 0.39, 47.06], [-15.86, 3.21, 46.75], [-0.95, 3.39, 44.57], [-0.76, 0.33, 44.7], [-16.15, 0.44, 42.64], [-15.91, 3.22, 42.63], [-1.03, 3.32, 40.56], [-0.79, 0.33, 40.55], [-16.15, 0.44, 38.48], [-15.91, 3.22, 38.48], [-1.03, 3.32, 36.4], [-0.79, 0.33, 36.4], [-16.15, 0.44, 34.32], [-15.91, 3.22, 34.32], [-1.09, 3.31, 32.12], [-0.76, 0.34, 32.24], [-15.92, 0.45, 30.17], [-15.79, 3.26, 30.26], [-0.77, 3.67, 27.77], [-0.57, 0.53, 28.27], [-5.11, 3.39, 48.55], [-5.08, 0.29, 48.95], [-3.01, 0.39, 47.06], [-2.9, 3.21, 46.75], [-5.27, 3.39, 44.57], [-5.08, 0.33, 44.7], [-3.19, 0.44, 42.64], [-2.95, 3.22, 42.63], [-5.35, 3.32, 40.56], [-5.11, 0.33, 40.55], [-3.19, 0.44, 38.48], [-2.95, 3.22, 38.48], [-5.35, 3.32, 36.4], [-5.11, 0.33, 36.4], [-3.19, 0.44, 34.32], [-2.95, 3.22, 34.32], [-5.23, 3.36, 32.3], [-5.11, 0.31, 32.2], [-3.09, 0.33, 30.11], [-2.88, 3.26, 29.97], [-5.83, 3.49, 27.39], [-5.13, 0.27, 28.21]], "largest_force_eV_per_A": 0.04}, "notes_on_the_results": {"warnings": ["The comparison with measurements had no search of the whole zone, and took every spin–orbit shift from r²SCAN, so it doesn't test how the edges of GeTe are found here."]}, "run_times": ["structure search with the learned potential PET-MAD and D3 (238 atoms): 692 s on 16 vCPUs (AMD EPYC).", "r²SCAN+rVV10 potentials and edges of a bulk crystal in our DFT code, 2 runs (2 to 20 atoms): 11 to 13 s each on 16 vCPUs (AMD EPYC).", "HSE06 band edges of a bulk crystal in our DFT code (20 atoms): 32 s on 60 vCPUs (AMD EPYC).", "HSE06 band edges of a bulk crystal in our DFT code (2 atoms): 11 s on 16 vCPUs (AMD EPYC).", "r²SCAN+rVV10 relaxation of a slab in our DFT code, 2 runs (238 atoms): 1,897 to 2,760 s each on 60 vCPUs (Intel Xeon).", "r²SCAN+rVV10 single point of a slab in our DFT code, 2 runs (238 atoms): 541 to 804 s each on 60 vCPUs (Intel Xeon).", "r²SCAN+rVV10 relaxation of a slab in our DFT code, 3 runs (88 to 150 atoms): 119 to 272 s each on 16 vCPUs (AMD EPYC).", "r²SCAN+rVV10 single point of a slab in our DFT code, 3 runs (88 to 150 atoms): 119 to 179 s each on 16 vCPUs (AMD EPYC, Intel Xeon).", "HSE06 band edges of SrHfO₃, at listed points and over the zone, in our DFT code (20 atoms): 21 s on 16 vCPUs (AMD EPYC).", "HSE06 band edges of GeTe, at listed points and over the zone, in our DFT code (2 atoms): 11 s on 16 vCPUs (AMD EPYC).", "HSE06 band edges of GeTe over the zone, without and with spin–orbit coupling, each started from r²SCAN, in our DFT code (2 atoms): 110 s on 16 vCPUs (Intel Xeon)."]}